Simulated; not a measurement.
{"formula": "Ac2Ta2O7Cl2", "space_group": "C2/m", "property": "Bader charges", "method": {"name": "r²SCAN, with Bader's analysis of the density", "program": "our DFT code", "known_error": "In our tests on over 100 crystals, our DFT code's and VASP's mean charges of an element differed by 0.01 e in the median, and by about 0.3 e at most, in perchlorates, where our DFT code's match a calculation with all the electrons."}, "notes": ["Sites are numbered by element in the order of the structure's list, and are given only where an element's atoms differ by 0.05 e or more.", "A Bader charge is not an oxidation state: in a salt it's usually smaller, and in an alloy it also counts how the atoms share the space.", "Our own script averages the atoms' charges, and gives any maximum of the density on a bond between two like atoms of a non-metal or metalloid to those atoms.", "The values leave out spin–orbit coupling.", "The remaining notes are on the crystal's structure and ground state.", "In a wide-gap oxide of Ti, V, Nb, Ta, Mo or W, the gap in r²SCAN is typically 0 to 15% below the measured edge of absorption, by our tests."], "structure": {"cell": {"a": 15.77, "b": 4.001, "c": 7.088, "beta": 112.62}, "sites": [["Ac", "4i", 0.3134, 0, 0.3344], ["Ta", "4i", 0.0328, 0, 0.29], ["O", "2a", 0, 0, 0], ["O", "4i", 0.0768, 0, 0.649], ["O", "4i", 0.1667, 0, 0.4185], ["O", "4i", 0.4611, 0, 0.6776], ["Cl", "4i", 0.3244, 0, 0.9272]], "relaxed_in": "r²SCAN", "starting_structure": "a guess, made by putting other elements into another crystal's structure, and relaxing or resizing it with learned potentials"}, "values": {"mean_charges_e": {"Ac": 2.31, "Ta": 3.01, "O": -1.3, "Cl": -0.77}, "charges_of_unlike_sites_e": {"O1": -1.2, "O2": -1.32, "O3": -1.33, "O4": -1.29}, "mean_basin_volumes_Å3": {"Ac": 20.3, "Ta": 9.6, "O": 13.5, "Cl": 26.1}}, "ground_state": {"method": "r²SCAN", "program": "our DFT code", "energy_above_hull_meV_per_atom": 23, "magnetic_order": "none"}, "run_times": {"this_property": ["Our DFT code, r²SCAN single point with Bader charges (13 atoms, 200 k-points): 50 s on 4 vCPUs (Intel Xeon)."]}}